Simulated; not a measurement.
{"reaction": "SiCl(CH3)2(OCH3) + CH3OH → SiCl(CH3)(OCH3)2 + CH4", "what": "Protolysis in the gas: the CH3O of CH3OH takes the place of CH3 on Si, and that leaves with its H.", "about": "One reaction of two uncharged molecules in the gas. The first is a precursor for atomic layer or chemical vapour deposition, a fragment of one or the product of its earlier exchanges, and the other a co-reactant, etchant, by-product or radical that it may meet. Such reactions run where doses overlap, and are only analogues of those on a surface. The reaction was listed by rule, so the same pair may react faster in another way, and its molecules may never have been made. Each is taken as a monomer, though some, such as BH3 and many of Al's, dimerise. Formulas show which atoms are joined, and no multiple bonds.", "method": {"program": "PySCF 2.15.1, in Gaussian basis sets with density fitting. Elements beyond Kr have scalar-relativistic core potentials, and lighter ones no relativity.", "search": "The learned potential OrbMol-v2 searched each molecule's shapes, conformers and spins. It sought the path from random guesses with the bonds half made, and by drawing the free molecules together, and followed each saddle down on both sides. Isomers of one complex are taken to interconvert freely.", "structures": "The lowest few forms of each molecule and the lowest path's saddles were relaxed in ωB97X-D3(BJ), in def2-TZVP with def2-SVP on C and H. So were that path's intermediates, and the reactants' complex and the deepest one where the potential binds them by over 34 kJ/mol, in one whole spin. That functional also gave the harmonic vibrations (by finite differences), the dipoles, the Mayer bond orders and the Hirshfeld charges, whose free atoms are spherical, spin-restricted Hartree–Fock ones.", "energies": "Single points on those structures in def2-TZVPD, with no counterpoise correction. ωB97M-V is the main method, and each molecule has the spin that is lowest in it. Open shells are unrestricted, and so is a singlet saddle, pair's complex or molecule with a partly filled d shell, where ωB97X-D3(BJ) finds that lower. Those states were tested for stability only in that functional, from which the others start. The d⁰ molecules of Cr, Ru and Os were tested too, unless a doubt says otherwise, but are taken as open shells only where all four functionals prefer that by 8 kJ/mol or more, since exact exchange favours it. Other singlet molecules are restricted and untested. r²SCAN has no exact exchange, and usually puts barriers too low. Spin–orbit coupling is left out, but for the levels of free O, OH and halogen atoms, which are from separate first-order PBE0 runs in our DFT code.", "CCSD(T)": "On restricted Hartree–Fock orbitals with a frozen core, in def2-TZVPP, plus MP2's change on going to def2-QZVPP. It isn't extrapolated to a complete basis. Transition metals' outer s and p shells, and the d shells of Ga to Br and In to I, are correlated in these valence bases with no counterpoise correction, which overbinds their saddles and complexes (by up to 26 kJ/mol, or 39%, in a few tests in MP2).", "thermal_terms": "Ideal gases at 1 bar, of rigid rotors with unscaled harmonic vibrations, each in one conformer. The entropy of modes under about 100 cm⁻¹ is damped by Grimme's formula. All the methods share these terms.", "rates": "Transition-state theory from the free reactants over each saddle, with Eckart's tunnelling. That is in series with their meeting, as hard spheres 5 Å across, and with the products' parting, by detailed balance with such a meeting (or for a single product, with its falling apart at kT/h). They're forward rates, in the limit of high pressure, with any complex in a steady state. An error of 10 kJ/mol changes one eightfold at 300 °C. The shared entropies' error can be tenfold too, and isn't in the spread."}, "known_errors": ["Against measurements on small molecules, ωB97M-V missed three of our five marks. Its reaction enthalpies are off by 7 kJ/mol on average (8%) in 27 cases with no transition metal, which passed, and by 20 (24%) in 14 with one, which missed. Its 16 rates of abstraction are off threefold on average, which passed. Its 12 other rates are off twentyfold, and their changes between like cases by 106%, which missed. The worst are its only two of transition metals: Ti(NMe2)4 with NH3 is ten million times too slow, for no known reason, and Fe(CO)4 with H2, which changes spin, 20,000 times too fast. Its 20 activation energies are off by 7 kJ/mol (42%), which missed. In that order CCSD(T), which lacks that Ti case, is off by 6%, 16%, elevenfold, eightfold and 21%. Four more cases have no calculated rate. Nearly all the rates are of silanes and germanes, and none is of Mo, W, Ru, Rh or Ir, nor of an exchange between centres, a silylation, an addition to an oxo or a transfer of O.", "In 47 random cases with a rate, most of them small, a separate search from other random starts gave one over ten times higher in 1 (2%), by 300,000 times, and over ten times lower in 2.", "DFT refines only the potential's lowest saddle for a stage, unless that fails. "], "molecules": {"SiCl(CH3)2(OCH3)": {"spin": "singlet", "reacting_bonds": ["Si–C 1.85 Å, order 1.17"], "charges_e": ["Si +0.43"], "dipole_D": 1.84, "symmetry_number": 1}, "CH3OH": {"spin": "singlet", "reacting_bonds": ["H–O 0.96 Å, order 0.98"], "dipole_D": 1.78, "symmetry_number": 1}, "SiCl(CH3)(OCH3)2": {"spin": "singlet", "reacting_bonds": ["Si–O 1.62 Å, order 1.24"], "charges_e": ["Si +0.47"], "dipole_D": 1.3, "symmetry_number": 1}, "CH4": {"spin": "singlet", "reacting_bonds": ["H–C 1.10 Å, order 1.00"], "dipole_D": 0.0, "symmetry_number": 12}}, "reaction_enthalpy_at_298_K_kJ_mol": {"ωB97M-V": -114.1, "PW6B95-D3(BJ)": -115.6, "PBE0-D3(BJ)": -106.6, "r²SCAN-D4": -116.8, "CCSD(T)": -115.8, "range": "10.2 kJ/mol, 9% of their mean size", "signs": "agree"}, "of_which_zero_point_kJ_mol": -1.2, "reaction_entropy_at_298_K_J_mol_K": -26.6, "ωB97M-V_reaction_free_energy_at_1_bar_kJ_mol": {"100 °C": -103.7, "200 °C": -100.3, "300 °C": -96.7, "400 °C": -92.9}, "paths": [{"whole_spin": "singlet", "tries": 176, "path": "The lowest found. A lower one may exist.", "stages": [{"saddle_between": "the reactants' complex and the products' complex, by descents on the potential, whose saddle is like this one", "imaginary_mode_cm-1": "1172i", "enthalpy_over_the_free_reactants_at_298_K_kJ_mol": {"ωB97M-V": 152.0, "PW6B95-D3(BJ)": 152.7, "PBE0-D3(BJ)": 148.1, "r²SCAN-D4": 141.0, "CCSD(T)": 157.9, "range": "16.9 kJ/mol, 11% of their mean size", "signs": "agree"}, "of_which_zero_point_kJ_mol": -2.8, "entropy_at_298_K_J_mol_K": -182.5, "parting": ["Si–C 2.16 Å, order 0.73", "H–O 1.13 Å, order 0.52"], "forming": ["Si–O 1.80 Å, order 0.73", "H–C 1.48 Å, order 0.34"], "other_bonds_between_the_two": ["Si–H 1.87 Å, order 0.13"], "charge_on_the_first_reactants_atoms_e": -0.15, "structure_Å": "C 0.00 0.00 0.00; H -0.25 0.02 -1.07; H 0.48 -0.96 0.24; H 0.72 0.81 0.22; O -1.21 0.17 0.72; Si -1.46 0.01 2.34; C -3.58 0.29 1.97; H -4.09 1.17 1.54; H -4.21 -0.11 2.78; H -3.55 -0.44 1.15; C -1.78 -1.62 3.17; H -2.67 -2.13 2.78; H -0.90 -2.28 3.07; H -1.93 -1.44 4.25; Cl 0.61 0.14 3.01; C -1.06 2.81 2.95; H -0.11 2.72 3.48; H -0.88 2.97 1.88; H -1.66 3.63 3.36; O -1.80 1.59 3.15; H -2.76 1.34 2.60"}]}], "rates": {"°C": [100, 200, 300, 400], "log10_rate_constant_cm3_per_molecule_and_s": {"ωB97M-V": [-36.8, -32.4, -29.4, -27.3], "PW6B95-D3(BJ)": [-36.9, -32.4, -29.5, -27.3], "PBE0-D3(BJ)": [-36.3, -31.9, -29.0, -27.0], "r²SCAN-D4": [-35.3, -31.2, -28.4, -26.4], "CCSD(T)": [-37.7, -33.0, -29.9, -27.7], "range": [2.4, 1.8, 1.5, 1.3]}, "ωB97M-V_log10_chance_per_collision": [-27.5, -23.1, -20.1, -18.0], "ωB97M-V_limited_at_300_°C_by": "a saddle", "ωB97M-V_tunnelling_factor_at_the_highest_saddle": [2.8, 1.8, 1.5, 1.3]}, "run_times": ["search over shapes, conformers and spins, with the learned potential OrbMol-v2, 4 runs (5 to 16 atoms): 9 to 70 s each on 4 vCPUs (AMD EPYC, Intel Xeon).", "ωB97X-D3(BJ) relaxations and vibrations, and single points in four functionals, in PySCF, 2 runs (15 to 16 atoms): 385 to 486 s each on 8 vCPUs (AMD EPYC).", "ωB97X-D3(BJ) relaxations and vibrations, and single points in four functionals, in PySCF, 2 runs (5 to 6 atoms): 15 to 31 s each on 4 vCPUs (AMD EPYC).", "search for a reaction's path, with the learned potential OrbMol-v2, 2 runs (21 atoms): 725 to 798 s each on 16 vCPUs (AMD EPYC).", "ωB97X-D3(BJ) saddle search and vibrations, and single points in four functionals, in PySCF (21 atoms): 1,396 s on 8 vCPUs (AMD EPYC).", "CCSD(T) in a triple-zeta basis, and MP2 in that and a quadruple-zeta one, in PySCF (21 atoms): 7,608 s on 32 vCPUs (AMD EPYC).", "CCSD(T) in a triple-zeta basis, and MP2 in that and a quadruple-zeta one, in PySCF, 2 runs (15 to 16 atoms): 1,347 to 2,322 s each on 16 vCPUs (AMD EPYC, Intel Xeon).", "CCSD(T) in a triple-zeta basis, and MP2 in that and a quadruple-zeta one, in PySCF, 2 runs (5 to 6 atoms): 7 to 21 s each on 4 vCPUs (AMD EPYC)."]}